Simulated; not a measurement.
{"title": "Diffusion of He through TiAl, as an interstitial", "series": ["He in intermetallic compounds, between the sites", "Light impurities in TiAl, between the sites"], "method": "Plane-wave PAW DFT in VASP 6.6.1, in a neutral periodic cell of the ideal crystal, of fixed size, with no spin–orbit coupling. The supercells have no spin, though PBEsol tested the guest's main structures for a moment. The learned potentials PET-MAD-S 1.6 and PET-OMAD-S 1.0 proposed structures and shaped the optimiser's steps, and give none of the values. r²SCAN relaxed them with quicker settings: a coarse 2×2×2 k-mesh, a smearing of 0.2 eV, a cutoff of 400 eV, and softer PAW datasets, some with fewer semicore shells. Those also gave the guest's force constants, by central differences with the host held still. Its final energies are single points at 500 eV, with the recommended or harder datasets, on a 5×5×4 mesh in the coarse mesh's density (Harris's energy), extrapolated from a smearing of 0.1 eV to none. For those each structure was given any symmetry that it had within 0.1 Å, and stretched to those datasets' lattice, which was relaxed at 800 eV. r²SCAN+rVV10, PBEsol and RPBE gave single points at those structures on the coarse mesh, stretched to each one's own lattice (for r²SCAN+rVV10 only to first order, by the pressure), and take r²SCAN's correction for the mesh and its force constants. Each relaxed its own gases and elements.", "search": "Between them the potentials found 12 forms and tried 106 paths. r²SCAN's runs on those that could matter numbered 10 for single points, 3 for relaxations and 5 for searches for saddles. Each new saddle that converged was followed down to its ends. Twenty random cases were searched again, harder and from another seed but with the same potentials. They gave no path that was over 0.02 eV (1%) lower. The guest may push out a host atom that stays near, but the crystal has no other defect. In a real film, grain boundaries are often much faster than the lattice.", "definitions": "A migration barrier is the highest saddle of the lowest path found on which the guest can travel without end in those directions, over its lowest form. Directions are on the conventional cell's three axes. The diffusivity is a lone interstitial's, from harmonic transition-state theory for each hop found, summed over the crystal's network of them. It counts only the guest's own vibrations, and leaves out the host's, tunnelling, recrossing, expansion, melting and changes of phase. The theory fails where a barrier is under a few kT, and an error of 0.1 eV is 0.75 decades at 400 °C. The activation energy and D₀ are those of the tangent to ln D against 1/kT. The permeability is the interstitials' steady flux times a film's thickness, with 1 bar of each named gas on one side and no guest on the other. It assumes a dilute solution, surfaces in equilibrium with the gases, and that no compound of the guest forms, so under a reactive gas it's only a coefficient, to be scaled down to the guest's real activity. A relaxation volume is the defect's swelling of the crystal at a fixed shape: the rise in the cell's pressure times its volume, over the bulk modulus for an even scaling of the perfect crystal. A free crystal's can differ much where the crystal is anisotropic or its atoms shift under pressure, and a small one even in sign. The strain energy is roughly what the even swelling would release, and hasn't been taken off.", "known_errors": "We found no sound measurement for this sort of guest and host, so these values are unchecked. In tests, a still finer mesh moved barriers by up to 0.04 eV (3%) in eight cases, harder datasets at 600 eV by up to 0.01 eV (1%) in six, and a self-consistent density by as much in five. The fine mesh's own correction can be 0.2 eV (about 10%), so the path that the coarse one chose may not be quite the lowest. The cell's size wasn't tested. Relaxation volumes come from the coarse mesh, and were up to 12% off for five interstitials, and probably about 20% for copper's vacancy, though one doubtful test gave 50%. A hop that seemed to lie well under the highest had only one single point, which can miss its top.", "doubts": ["In tests with spin in another program, r²SCAN gave this crystal moments, alone or around a vacancy, which are probably an error of that functional. These runs leave them out."], "host": {"name": "TiAl", "structure": "CuAu type", "space_group": "P4/mmm (123)", "r²SCAN lattice constants, Å": [2.812, 2.812, 4.065], "r²SCAN bulk modulus, under a uniform stretch with no relaxation, GPa": 121, "supercell": "96 sites, about 11 Å or more from their images", "formation energy, eV per atom": {"r²SCAN": -0.45, "r²SCAN+rVV10": -0.45, "PBEsol": -0.41, "RPBE": -0.4}, "r²SCAN mean Bader charges, e": {"Ti": 0.76, "Al": -0.76}}, "traps": "In r²SCAN, the Al vacancy binds this guest by 2.16 eV. That vacancy isn't a plain one: with the guest a host atom takes another element's site. In r²SCAN, the Ti vacancy binds this guest by 2.43 eV. With vacancies in equilibrium, r²SCAN has at most about 10^-3 of the guests as interstitials at 400 °C. So a measured diffusivity would be that much lower, unless the guest moves faster with vacancies, which wasn't calculated. Such traps lower the effective diffusivity, but not the steady permeation by interstitials.", "values": {"migration barrier in all three dimensions, eV": {"static": {"r²SCAN": 0.29, "r²SCAN+rVV10": 0.29, "PBEsol": 0.28, "RPBE": 0.3}, "with zero-point energies": {"r²SCAN": 0.26, "r²SCAN+rVV10": 0.27, "PBEsol": 0.25, "RPBE": 0.28}}, "agreement": "r²SCAN, r²SCAN+rVV10, PBEsol and RPBE put the lowest static barrier from 0.27 to 0.29 eV, a spread of 7% of r²SCAN's value.", "diffusivity in the fastest direction": {"direction, in r²SCAN at 400 °C": "along [0 0 1]", "log₁₀ D, with D in m²/s": {"100 °C": {"r²SCAN": -9.7, "r²SCAN+rVV10": -9.8, "PBEsol": -9.6, "RPBE": -9.7}, "400 °C": {"r²SCAN": -8.2, "r²SCAN+rVV10": -8.2, "PBEsol": -8.2, "RPBE": -8.1}, "800 °C": {"r²SCAN": -7.5, "r²SCAN+rVV10": -7.6, "PBEsol": -7.6, "RPBE": -7.4}}, "activation energy at 400 °C, eV": {"r²SCAN": 0.24, "r²SCAN+rVV10": 0.25, "PBEsol": 0.23, "RPBE": 0.25}, "log₁₀ D₀ at 400 °C, with D₀ in m²/s": {"r²SCAN": -6.4, "r²SCAN+rVV10": -6.4, "PBEsol": -6.5, "RPBE": -6.2}}, "diffusivity in the slowest direction": {"direction, in r²SCAN at 400 °C": "within the (0 0 1) plane", "log₁₀ D, with D in m²/s": {"100 °C": {"r²SCAN": -10.2, "r²SCAN+rVV10": -10.3, "PBEsol": -10.1, "RPBE": -9.9}, "400 °C": {"r²SCAN": -8.6, "r²SCAN+rVV10": -8.6, "PBEsol": -8.5, "RPBE": -8.4}, "800 °C": {"r²SCAN": -7.8, "r²SCAN+rVV10": -7.8, "PBEsol": -7.7, "RPBE": -7.7}}, "activation energy at 400 °C, eV": {"r²SCAN": 0.28, "r²SCAN+rVV10": 0.28, "PBEsol": 0.27, "RPBE": 0.25}, "log₁₀ D₀ at 400 °C, with D₀ in m²/s": {"r²SCAN": -6.5, "r²SCAN+rVV10": -6.5, "PBEsol": -6.4, "RPBE": -6.5}}, "log₁₀ of the permeability in the fastest direction, in atoms m⁻¹ s⁻¹": {"under He": {"100 °C": {"r²SCAN": -35.8, "r²SCAN+rVV10": -35.7, "PBEsol": -32.2, "RPBE": -35.9}, "400 °C": {"r²SCAN": -12.5, "r²SCAN+rVV10": -12.4, "PBEsol": -10.5, "RPBE": -12.5}, "800 °C": {"r²SCAN": -1.7, "r²SCAN+rVV10": -1.6, "PBEsol": -0.5, "RPBE": -1.7}}}}, "the lowest form, in r²SCAN": {"form": "The guest lies 1.57 Å from the nearest site, which is one of Ti.", "guest's nearest atoms' distances, Å": {"Ti": [1.71], "Al": [2.2, 2.2, 2.2, 2.2]}, "guest's Bader charge, e": -0.23, "guest's Bader volume, Å³": 4.4, "quanta of the guest's vibrations, meV": [63, 63, 96], "relaxation volume, Å³": 8.5, "strain energy of the fixed cell, eV": 0.02, "atoms around the guest (x y z from it, Å)": "Ti 0.00 0.00 1.71; Al -1.51 -1.51 -0.50; Al -1.51 1.51 -0.50; Al 1.51 -1.51 -0.50; Al 1.51 1.51 -0.50; Ti 0.00 0.00 -2.61; Ti 0.00 2.80 1.56; Ti 0.00 -2.80 1.56; Ti -2.80 0.00 1.56; Ti 2.80 0.00 1.56"}, "the highest saddle for travel in all three dimensions, in r²SCAN": {"on a hop in which": "the guest moves 1.65 Å", "form": "The guest lies 1.38 Å from the nearest site, which is one of Ti.", "guest's nearest atoms' distances, Å": {"Ti": [1.7], "Al": [2.05, 2.05]}, "guest's Bader charge, e": -0.22, "guest's Bader volume, Å³": 4.6, "quanta of the guest's vibrations across the path, meV": [61, 114], "relaxation volume, Å³": 9.3, "strain energy of the fixed cell, eV": 0.02, "atoms around the guest (x y z from it, Å)": "Ti 0.97 0.00 1.39; Al -0.70 1.63 -1.04; Al -0.70 -1.63 -1.04; Ti -2.03 0.00 1.15; Al 2.20 1.40 -0.90; Al 2.20 -1.40 -0.90; Ti 0.80 0.00 -2.99; Ti 0.80 2.82 1.14; Ti 0.80 -2.82 1.14"}, "path": {"about": "These hops can be repeated without end, with any steps between forms that differ by under 0.35 Å, which are taken to have no barrier and aren't listed. Energies here are r²SCAN's with the quicker settings, which can be 0.1 eV or more off, over form A, which is the lowest. A form with no energy wasn't fully relaxed in DFT, and its shape may be a learned potential's.", "forms": {"A": {"energy, eV": 0.0, "form": "The guest lies 1.57 Å from the nearest site, which is one of Ti.", "guest's nearest atoms' distances, Å": {"Ti": [1.71], "Al": [2.2, 2.2, 2.2, 2.2]}}, "B": {"energy, eV": 0.06, "form": "The guest lies 1.57 Å from the nearest site, which is one of Ti.", "guest's nearest atoms' distances, Å": {"Ti": [1.77, 1.77], "Al": [2.15, 2.15]}}}, "hops": [{"from": "A", "to": "B", "in which": "the guest moves 1.65 Å", "top, eV": 0.27}, {"from": "B", "to": "A", "in which": "the guest moves 1.65 Å", "top, eV": 0.27}]}, "run_times": ["a perfect crystal, relaxed in r²SCAN in VASP, 4 runs (1 to 2 atoms): 39 to 251 s each on 32 vCPUs (AMD EPYC).", "a perfect crystal, relaxed in PBEsol in VASP, 3 runs (1 to 2 atoms): 27 to 151 s each on 32 vCPUs (AMD EPYC, Intel Xeon).", "a perfect crystal, relaxed in RPBE in VASP, 3 runs (1 to 2 atoms): 27 to 138 s each on 32 vCPUs (AMD EPYC).", "a perfect crystal, relaxed in r²SCAN+rVV10 in VASP, 3 runs (1 to 2 atoms): 52 to 262 s each on 32 vCPUs (AMD EPYC).", "a reference gas, relaxed in r²SCAN in VASP, with its vibrations (1 atoms): 48 s on 16 vCPUs (AMD EPYC).", "a reference gas, relaxed in PBEsol in VASP, with its vibrations (1 atoms): 33 s on 16 vCPUs (AMD EPYC).", "a reference gas, relaxed in RPBE in VASP, with its vibrations (1 atoms): 43 s on 16 vCPUs (AMD EPYC).", "a reference gas, relaxed in r²SCAN+rVV10 in VASP, with its vibrations (1 atoms): 65 s on 16 vCPUs (AMD EPYC).", "single points in r²SCAN and r²SCAN+rVV10 in VASP, with Bader charges by critic2, and r²SCAN's levels on the fine mesh, 7 runs (96 to 97 atoms): 2,918 to 7,473 s each on 32 vCPUs (AMD EPYC).", "a PBEsol single point in VASP, on the coarse mesh, 7 runs (96 to 97 atoms): 443 to 747 s each on 16 vCPUs (AMD EPYC, Intel Xeon).", "a RPBE single point in VASP, on the coarse mesh, 7 runs (96 to 97 atoms): 547 to 823 s each on 16 vCPUs (AMD EPYC).", "a search for forms and paths with the learned potential PET-MAD-S 1.6, which only proposes structures (97 atoms): 658 s on 8 vCPUs (Intel Xeon).", "a search for forms and paths with the learned potential PET-OMAD-S 1.0, which only proposes structures (97 atoms): 603 s on 8 vCPUs (AMD EPYC).", "the choice of the next runs, with any further paths from the learned potential PET-MAD-S 1.6, 5 runs: 1 to 4 s each on 4 vCPUs (AMD EPYC, Intel Xeon).", "a r²SCAN single point in VASP, to screen a proposed structure, 10 runs (97 atoms): 520 to 1,121 s each on 16 vCPUs (AMD EPYC, Intel Xeon).", "a r²SCAN relaxation in VASP, with the guest's force constants, 3 runs (97 atoms): 2,868 to 3,458 s each on 32 vCPUs (AMD EPYC, Intel Xeon).", "a r²SCAN search for a saddle in VASP, with the guest's force constants and a descent to its ends, 4 runs (97 atoms): 1,622 to 4,324 s each on 32 vCPUs (AMD EPYC).", "a r²SCAN search for a saddle in VASP, from an elastic band, with the guest's force constants and a descent to its ends (97 atoms): 11,175 s on 32 vCPUs (AMD EPYC).", "PBEsol single points in VASP, with and without spin, 2 runs (97 atoms): 1,148 to 2,173 s each on 16 vCPUs (AMD EPYC, Intel Xeon)."]}